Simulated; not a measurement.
{"formula": "Gd7O12", "space_group": "R-3", "property": "Bader charges", "method": {"name": "r²SCAN, with Bader's analysis of the density", "program": "our DFT code", "known_error": "In our tests on over 100 crystals, our DFT code's and VASP's mean charges of an element differed by 0.01 e in the median, and by about 0.3 e at most, in perchlorates, where our DFT code's match a calculation with all the electrons."}, "notes": ["A Bader charge is not an oxidation state: in a salt it's usually smaller, and in an alloy it also counts how the atoms share the space.", "Our own script averages the atoms' charges, and gives any maximum of the density on a bond between two like atoms of a non-metal or metalloid to those atoms.", "Electrons between the atoms, as in an electride, count as an atom's unless the density has a maximum there.", "The remaining notes are on the crystal's structure and ground state.", "Without a U, r²SCAN can turn an insulating oxide or halide with moments into a metal.", "r²SCAN can choose the wrong magnetic order in a metal."], "structure": {"cell": {"a": 10.128, "c": 9.418}, "sites": [["Gd", "3a", 0, 0, 0], ["Gd", "18f", 0.0475, 0.2581, 0.6507], ["O", "18f", 0.0373, 0.2206, 0.3987], ["O", "18f", 0.0457, 0.2161, 0.8921]], "relaxed_in": "r²SCAN", "starting_structure": "a guess, made by putting other elements into another crystal's structure, and relaxing or resizing it with learned potentials"}, "values": {"mean_charges_e": {"Gd": 2.17, "O": -1.27}, "mean_basin_volumes_Å3": {"Gd": 14.5, "O": 14.8}}, "ground_state": {"method": "r²SCAN", "program": "our DFT code", "energy_above_hull_meV_per_atom": 99, "magnetic_order": "ferromagnetic"}, "run_times": {"this_property": ["Our DFT code, r²SCAN single point with Bader charges (19 atoms, 325 k-points, spin-polarised): 39 s on 16 vCPUs (AMD EPYC)."]}}